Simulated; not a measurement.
{"property": "local vibrational modes of a defect", "host": "silicon", "formula": "Si", "defect": "B on a site of Si paired with Te on a site of Si", "symbol": "B_Si–Te_Si", "charge": "+1", "space_group_of_the_host": "Fd-3m", "series": ["Local modes of B on a site of Si paired with another defect, in silicon", "Local modes of B_Si–Te_Si in silicon, by charge", "Local modes of B_Si–Te_Si(+1) across hosts"], "method": "Every value is calculated by DFT, and not measured, in the plane-wave PAW program VASP 6.6.1, and is in the meta-GGA r²SCAN unless it's under another method's name. The cell has 216 sites, on the lattice of r²SCAN in our DFT code, with one mean-value k-point, a cutoff of 500 eV and the PAW files B_GW, Si and Te_GW. Its charge has a uniform background, and its forces no correction for that. Each run began with a rough one in PBEsol, from neutral atoms, whose mismatch in charge can set off a BRMIX warning there. The form and spin that it starts from were the lowest at this charge in HSE06, in a search of many sites, shapes and spins in our DFT code, on an earlier build, in which this charge is stable for some Fermi levels. That leaves out states whose carrier spreads into the host's bands. Such a search misses a lower form in about 4% of cases. r²SCAN relaxed that start, and moved the light atom (B#1) by ±0.02 Å along three axes. The other force constants began as the perfect supercell's in r²SCAN, with guessed springs for new bonds. Those that a local mode needs were then calculated, by further moves along it, until at least 95% of it lay along calculated moves. That analysis is by our own code. To compare methods, r²SCAN, the screened hybrid HSE06 and the GGAs PBEsol and RPBE were each set to relax the defect in a cell of 64 sites with one k-point, and to move it there along the highest of those modes, up to three (only the highest of a degenerate set), allowing for a small change in their shape. All keep that one lattice. Each method's own would change its values. There is no dispersion term, spin–orbit coupling, temperature or zero-point expansion of the lattice.", "lab_check": "For modes of heavier atoms, r²SCAN passed a check against 45 measured lines in semiconductors, with none in an oxide. It found no mode for one. Its harmonic values of the rest were 2.0% off on average and 9% at worst, and its changes between defects in one host were 8% off, with the right sign in 269 of the 270 that were over 3%. HSE06 was about 2% off, and PBEsol and RPBE 3 to 4% too low. Over both H and heavier atoms, 45 isotope shifts were 4.6% off. Most of the measured lines were read in abstracts, reviews and tables, and no mode in a gap of the host's bands was among them.", "known_error": "In four defects in silicon, a 2×2×2 k-mesh changed the local modes in this cell by at most 1.3%. But it changed the two of H beside Pt by 6% and 25%, and H beside Ag didn't converge on it, so a defect with a deep level and a soft bond can be much further off. Harder PAW files at 950 eV changed 115 defects' modes by 0.5% on average and 7% at most. Moving every atom changed three defects' by at most 0.2%. A mode near a band's edge can count as local in one cell and not in another, and one can be missed if it's weakly localised, above all in a gap, or if it lies mostly on a displaced neighbour. Under 1,000 cm⁻¹ HSE06's values, which come from its forces, are now and then rough. ", "definitions": "A local mode here lies outside the perfect crystal's phonon bands (over 1% above their top, or in a gap and 2.5% clear of them), and has at least 30% of its kinetic energy on the light atoms and their neighbours. The defect's other atoms may have modes of their own, which are given apart, and only where they were calculated and lie over 2% above the bands. The point group is that of the atoms within about 3 Å of the defect, to 0.05 Å. Modes that it makes degenerate are given as one, at their mean, since the cell's shape and its k-points can split them, and can lower the point group too. Wavenumbers are harmonic unless they're called anharmonic, and are for each element's commonest isotope. Whether a mode shows in infrared absorption or Raman scattering isn't calculated. A light atom's force constants and own wavenumbers are with every other atom held, along its three principal axes, and aren't lines of a spectrum. Its quartiles are those of the wavenumbers among which its kinetic energy along that axis is shared once all atoms move. Inside the host's bands these are rough, since they rest mostly on the perfect crystal's force constants, and are no sharp lines. A small v is a vacancy.", "structure_in_r²SCAN": {"shape": "One Te lies on a 4-fold site of Si, with 1 B at 2.40 Å and 3 Si at 2.63 Å. One B lies on a 4-fold site of Si, with 3 Si at 2.08 Å and 1 Te at 2.40 Å. Those two atoms are 2.40 Å apart.", "point_group": "C3v", "atoms_Å": {"B#1": "0.000 0.000 0.000", "Si#2": "1.119 -1.125 -1.349", "Si#3": "1.121 1.348 1.124", "Si#4": "-1.351 -1.123 1.120", "Te#5": "-1.383 1.389 -1.387"}, "largest_force_left_eV/Å": 0.009}, "electrons_in_r²SCAN": {"net_spin_μB": 0, "least_gap_within_one_spin_at_the_k_point_eV": 0.94, "energies_of_other_net_spins_above_it_unrelaxed_with_64_sites_and_one_k_point_eV": {"2 μB": 1.08}}, "top_of_the_host's_phonon_bands_in_r²SCAN": "519 cm⁻¹, from the force constants of a perfect cell of 216 sites.", "local_modes": [{"r²SCAN_wavenumber_cm⁻¹": 639, "degeneracy": 2, "split_in_this_cell_into_cm⁻¹": [641, 636], "lies": "23% above the host's phonon bands", "shares_of_its_kinetic_energy": {"B#1": 0.79, "Si#2": 0.07, "Si#3": 0.07, "Si#4": 0.06}, "isotopes_in_r²SCAN": [{"change": "¹⁰B in place of ¹¹B at B#1", "wavenumber_cm⁻¹": 664, "shift_cm⁻¹": 24.9}], "by_method_with_64_sites_and_one_k_point_cm⁻¹": {"r²SCAN": 645, "HSE06": 655, "PBEsol": 642, "RPBE": 647}, "methods'_range_as_%_of_their_mean": 2.0}], "light_atoms_in_r²SCAN": [{"atom": "B#1", "neighbours_Å": {"Si#2": 2.083, "Si#3": 2.083, "Si#4": 2.083, "Te#5": 2.401}, "principal_axes": [{"axis": "0.01 0.71 0.70", "force_constant_eV/Å²": 13.9, "own_wavenumber_cm⁻¹": 587, "quartiles_cm⁻¹": [640, 640, 640]}, {"axis": "0.82 0.39 -0.41", "force_constant_eV/Å²": 13.7, "own_wavenumber_cm⁻¹": 582, "quartiles_cm⁻¹": [640, 640, 640]}, {"axis": "-0.57 0.58 -0.58", "force_constant_eV/Å²": 6.28, "own_wavenumber_cm⁻¹": 394, "quartiles_cm⁻¹": [320, 400, 440]}]}], "bonds_by_method_with_64_sites_and_one_k_point_Å": {"mean from B#1 to Si#2, Si#3 and Si#4": {"r²SCAN": 2.086, "HSE06": 2.086, "PBEsol": 2.078, "RPBE": 2.081}}, "host_crystal": {"primitive_cell_Å": ["0.0000 2.7221 -2.7221", "-2.7221 -2.7221 0.0000", "0.0000 2.7221 2.7221"], "supercell_matrices": {"216 sites": [[-3, -6, -3], [-3, 0, 3], [-3, 0, -3]], "64 sites": [[-2, -4, -2], [-2, 0, 2], [-2, 0, -2]]}}, "run_times": ["r²SCAN relaxation, force constants and local modes, in VASP, in the main cell (216 atoms): 2,363 s on 32 vCPUs (AMD EPYC).", "r²SCAN relaxation and displacements, in VASP, in the small cell (64 atoms): 127 s on 16 vCPUs (AMD EPYC).", "HSE06 relaxation and displacements, in VASP, in the small cell (64 atoms): 434 s on 16 vCPUs (AMD EPYC).", "PBEsol relaxation and displacements, in VASP, in the small cell (64 atoms): 72 s on 16 vCPUs (Intel Xeon).", "RPBE relaxation and displacements, in VASP, in the small cell (64 atoms): 69 s on 16 vCPUs (Intel Xeon).", "r²SCAN single point at another spin, in VASP, in the small cell (64 atoms): 47 s on 16 vCPUs (AMD EPYC)."]}